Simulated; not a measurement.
{"property": "local vibrational modes of a defect", "host": "β-Ga₂O₃", "formula": "Ga2O3", "defect": "an interstitial C", "symbol": "C_i", "charge": "+2", "space_group_of_the_host": "C2/m", "series": ["Local modes of an interstitial atom in β-Ga₂O₃", "Local modes of C_i in β-Ga₂O₃, by charge", "Local modes of C_i(+2) across hosts"], "method": "Every value is calculated by DFT, and not measured, in the plane-wave PAW program VASP 6.6.1, and is in the meta-GGA r²SCAN unless it's under another method's name. The cell has 80 sites, on the lattice of r²SCAN in our DFT code, with one mean-value k-point, a cutoff of 500 eV and the PAW files C_GW_new, Ga_d_GW and O_GW_new. Its charge has a uniform background, and its forces no correction for that. Each run began with a rough one in PBEsol, from neutral atoms, whose mismatch in charge can set off a BRMIX warning there. The form and spin that it starts from were the lowest at this charge in HSE06, in a search of many sites, shapes and spins in our DFT code, in which this charge is stable for some Fermi levels. That leaves out states whose carrier spreads into the host's bands. Such a search misses a lower form in about 4% of cases. r²SCAN relaxed that start, and moved the light atom (C#1) by ±0.02 Å along three axes. The other force constants began as the perfect supercell's in r²SCAN, with guessed springs for new bonds. Those that a local mode needs were then calculated, by further moves along it, until at least 95% of it lay along calculated moves. That analysis is by our own code. To compare methods, the screened hybrid HSE06 and the GGAs PBEsol and RPBE were each set to relax the defect in that cell, and to move it there along the highest of those modes, up to three (only the highest of a degenerate set), allowing for a small change in their shape. All keep that one lattice. Each method's own would change its values. There is no dispersion term, spin–orbit coupling, temperature or zero-point expansion of the lattice.", "lab_check": "For modes of heavier atoms, r²SCAN passed a check against 45 measured lines in semiconductors, with none in an oxide. It found no mode for one. Its harmonic values of the rest were 2.0% off on average and 9% at worst, and its changes between defects in one host were 8% off, with the right sign in 269 of the 270 that were over 3%. HSE06 was about 2% off, and PBEsol and RPBE 3 to 4% too low. Over both H and heavier atoms, 45 isotope shifts were 4.6% off. Most of the measured lines were read in abstracts, reviews and tables, and no mode in a gap of the host's bands was among them.", "known_error": "In 95 defects in oxides, nitrides and other crystals with wide gaps, a cell of about twice this size changed local modes by 0.5% on average and 2.6% at most, but for one that relaxed otherwise. A 2×2×2 k-mesh changed those of about 120 defects by 0.2% on average and 3% at most. Harder PAW files at 950 eV changed 115 defects' modes by 0.5% on average and 7% at most. Moving every atom changed three defects' by at most 0.2%. A mode near a band's edge can count as local in one cell and not in another, and one can be missed if it's weakly localised, above all in a gap, or if it lies mostly on a displaced neighbour. Under 1,000 cm⁻¹ HSE06's values, which come from its forces, are now and then rough. ", "definitions": "A local mode here lies outside the perfect crystal's phonon bands (over 1% above their top, or in a gap and 2.5% clear of them), and has at least 30% of its kinetic energy on the light atoms and their neighbours. The defect's other atoms may have modes of their own, which are given apart, and only where they were calculated and lie over 2% above the bands. The point group is that of the atoms within about 3 Å of the defect, to 0.05 Å. Modes that it makes degenerate are given as one, at their mean, since the cell's shape and its k-points can split them, and can lower the point group too. Wavenumbers are harmonic unless they're called anharmonic, and are for each element's commonest isotope. Whether a mode shows in infrared absorption or Raman scattering isn't calculated. A light atom's force constants and own wavenumbers are with every other atom held, along its three principal axes, and aren't lines of a spectrum. Its quartiles are those of the wavenumbers among which its kinetic energy along that axis is shared once all atoms move. Inside the host's bands these are rough, since they rest mostly on the perfect crystal's force constants, and are no sharp lines. A small v is a vacancy.", "structure_in_r²SCAN": {"shape": "One C lies between the sites, with 2 O at 1.26 to 1.31 Å and 1 Ga at 1.97 Å. Of the host's other atoms, these have drawn apart: Ga–O from 1.83 to 2.71 Å and Ga–O from 1.94 to 2.77 Å.", "point_group": "C1", "atoms_Å": {"C#1": "0.000 0.000 0.000", "O#2": "0.411 0.367 -1.138", "O#3": "-1.138 -0.637 0.089", "Ga#4": "1.293 0.409 1.424", "O#5": "-0.167 0.546 2.553"}, "largest_force_left_eV/Å": 0.01}, "electrons_in_r²SCAN": {"net_spin_μB": 0, "least_gap_within_one_spin_at_the_k_point_eV": 3.62, "energies_of_other_net_spins_above_it_unrelaxed_eV": {"2 μB": 2.92}}, "top_of_the_host's_phonon_bands_in_r²SCAN": "809 cm⁻¹, from the force constants of a perfect cell of 170 sites. Those lack the long-range field of the longest longitudinal optical waves, which may lie higher, or in a gap. Without that field a gap among the optical bands can also close, and a mode in it then isn't listed.", "local_modes": [{"r²SCAN_wavenumber_cm⁻¹": 1480, "degeneracy": 1, "lies": "83% above the host's phonon bands", "motion": "It mainly stretches O#2–C#1.", "shares_of_its_kinetic_energy": {"C#1": 0.61, "O#2": 0.37}, "moves_for_a_longest_of_1": {"C#1": "-0.08 -0.16 0.98", "O#2": "0.16 0.17 -0.63", "O#3": "-0.07 -0.03 -0.06"}, "changes_of_bonds_with_those_moves": {"C#1–O#2": 1.63, "C#1–O#3": -0.14, "C#1–Ga#4": -0.65}, "isotopes_in_r²SCAN": [{"change": "¹³C in place of ¹²C at C#1", "wavenumber_cm⁻¹": 1445, "shift_cm⁻¹": -35.1}, {"change": "¹⁸O in place of ¹⁶O at O#2", "wavenumber_cm⁻¹": 1450, "shift_cm⁻¹": -30.6}], "by_method_cm⁻¹": {"r²SCAN": 1480, "HSE06": 1520, "PBEsol": 1461, "RPBE": 1459}, "methods'_range_as_%_of_their_mean": 4.1}, {"r²SCAN_wavenumber_cm⁻¹": 1285, "degeneracy": 1, "lies": "59% above the host's phonon bands", "motion": "It mainly stretches O#3–C#1.", "shares_of_its_kinetic_energy": {"C#1": 0.69, "O#3": 0.29}, "moves_for_a_longest_of_1": {"C#1": "0.89 0.43 0.12", "O#2": "-0.05 -0.06 0.01", "O#3": "-0.50 -0.27 -0.05"}, "changes_of_bonds_with_those_moves": {"C#1–O#2": -0.35, "C#1–O#3": 1.54, "C#1–Ga#4": -0.8}, "isotopes_in_r²SCAN": [{"change": "¹³C in place of ¹²C at C#1", "wavenumber_cm⁻¹": 1251, "shift_cm⁻¹": -34.5}, {"change": "¹⁸O in place of ¹⁶O at O#3", "wavenumber_cm⁻¹": 1264, "shift_cm⁻¹": -20.9}], "by_method_cm⁻¹": {"r²SCAN": 1285, "HSE06": 1361, "PBEsol": 1281, "RPBE": 1238}, "methods'_range_as_%_of_their_mean": 9.5}, {"r²SCAN_wavenumber_cm⁻¹": 826, "degeneracy": 1, "lies": "2% above the host's phonon bands, but so near them that the longest longitudinal optical waves, which the cell lacks, may reach it", "shares_of_its_kinetic_energy": {"O#3": 0.32, "O#2": 0.31, "C#1": 0.16, "O#5": 0.08}, "moves_for_a_longest_of_1": {"C#1": "-0.23 -0.18 -0.77", "O#2": "0.64 0.52 -0.53", "O#3": "-0.60 -0.36 0.72", "Ga#4": "0.09 0.02 0.01", "O#5": "-0.28 0.05 0.40"}, "changes_of_bonds_with_those_moves": {"C#1–O#2": 0.28, "C#1–O#3": 0.5, "C#1–Ga#4": 0.82}, "isotopes_in_r²SCAN": [{"change": "¹³C in place of ¹²C at C#1", "wavenumber_cm⁻¹": 821, "shift_cm⁻¹": -5.3}], "by_method_cm⁻¹": {"r²SCAN": 826, "HSE06": 841, "PBEsol": 805, "RPBE": 804}, "methods'_range_as_%_of_their_mean": 4.4}], "light_atoms_in_r²SCAN": [{"atom": "C#1", "neighbours_Å": {"O#2": 1.264, "O#3": 1.307, "Ga#4": 1.966}, "principal_axes": [{"axis": "0.00 -0.10 0.99", "force_constant_eV/Å²": 65.1, "own_wavenumber_cm⁻¹": 1214, "quartiles_cm⁻¹": [810, 1480, 1480]}, {"axis": "0.90 0.43 0.04", "force_constant_eV/Å²": 53.0, "own_wavenumber_cm⁻¹": 1096, "quartiles_cm⁻¹": [550, 1290, 1290]}, {"axis": "-0.43 0.90 0.09", "force_constant_eV/Å²": 9.23, "own_wavenumber_cm⁻¹": 457, "quartiles_cm⁻¹": [310, 490, 540]}]}], "bonds_by_method_Å": {"mean from C#1 to O#2 and O#3": {"r²SCAN": 1.286, "HSE06": 1.277, "PBEsol": 1.289, "RPBE": 1.295}}, "host_crystal": {"primitive_cell_Å": ["0.0000 3.0398 0.0000", "-1.3888 0.0000 5.6410", "6.1283 -1.5199 0.0022"], "supercell_matrices": {"80 sites": [[-1, 1, -1], [2, 0, -1], [-3, -1, -1]]}}, "run_times": ["r²SCAN relaxation, force constants and local modes, in VASP, in the small cell (81 atoms): 3,952 s on 16 vCPUs (AMD EPYC).", "HSE06 relaxation and displacements, in VASP, in the small cell (81 atoms): 3,665 s on 32 vCPUs (AMD EPYC).", "PBEsol relaxation and displacements, in VASP, in the small cell (81 atoms): 627 s on 16 vCPUs (AMD EPYC).", "RPBE relaxation and displacements, in VASP, in the small cell (81 atoms): 928 s on 16 vCPUs (AMD EPYC).", "r²SCAN single point at another spin, in VASP, in the small cell (81 atoms): 274 s on 16 vCPUs (AMD EPYC)."]}